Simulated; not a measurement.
{"material": "P-42₁c Pd₄S(100) on R-3m KErS₂(10-14)", "family": "metals on semiconductors and insulators", "design": {"substrate": "KErS2", "film": "Pd4S", "fit": 1}, "method": "One abrupt interface between two stoichiometric slabs in vacuum, at 0 K, with the film strained to the substrate. Indices are on the axes of each space group's standard setting. Each crystal was relaxed beforehand in r²SCAN+rVV10 in VASP. The learned potential PET-MAD ranked its faces and endings, and with D3 chose the arrangement, and but for magnetic metals and some other magnets set the film's thinning and inner displacements and each slab's far face, which DFT holds as they are. r²SCAN+rVV10 in our DFT code (PAW, 480 eV, dipole correction) relaxed up to 6 Å on each side of the interface, and the same atoms of each slab alone, for up to three pairs of endings. The values are those of the pair with the highest work of separation less the cost of its two cuts, which is the potential's less what the bare slabs gain in DFT. Band edges are those of the unstrained bulk crystals in HSE06, plus any spin–orbit shift from r²SCAN in VASP, lined up by the atoms' potentials in each slab's middle, and followed to the interface along any field there.", "check_against_measurements": {"summary": "The barriers were compared with published measurements on 249 pairs, whatever face was measured and with a pair's two barriers related by its measured gap, and were 0.45 eV off for electrons and 0.53 for holes (root mean square), with the largest misses on wide gaps. Their differences between two substrates under one metal beat predicting none, though for electrons only narrowly without the gaps of over 5 eV, but those between two metals on one substrate didn't: they were 0.44 eV off against 0.38, though 70% of those measured at 0.2 eV or more had the right sign. The works were compared with those of 62 pairs, mostly from liquid drops on ceramics or glass and then raised by 28% (the median by which the solid metals' calculated surface energies exceed their liquids' measured surface tensions), and were 0.76 J/m² too high on average, most of all on nitrides, SiC and diamond, and their differences were worse than predicting none (1.04 against 0.54 J/m²). The dipole is unchecked. Where two metals' barriers were calculated to differ by 0.65 eV or more, the measured difference was typically a third of that, so a ranking of metals is the calculation's, and may not hold in real contacts. The 25 electron barriers that were calculated at 0.6 eV or less, with 1.5 eV or more for holes, were 0.5 eV too low on average. About a fifth of the library was added after this comparison: most of its magnets, ordered alloys and semimetals, every crystal of over 24 atoms, and those with Pr, Nd or a noble gas. Eleven electron barriers with those metals, seven of them Cr's, were then 0.77 eV off, or 0.43 without Cr on BN, which was 2.2 eV too low. Three more were stopped unfinished.", "properties": {"electron barrier": {"bar": "missed, with an error in a change of substrate of 0.63 eV, against a bar of 0.40 and 1.31 for predicting no change", "least_change_taken_as_resolved": "0.65 eV"}, "hole barrier": {"bar": "missed, with an error in a change of substrate of 0.80 eV, against a bar of 0.40 and 1.71 for predicting no change", "least_change_taken_as_resolved": "0.8 eV"}}, "failed": {"a barrier's change between two metals on one substrate": "an error of 0.44 eV, against a bar of 0.40 and 0.38 for predicting no change", "work of separation": "an error in a change of 1.04 J/m², against a bar of 0.45 and 0.54 for predicting no change"}}, "known_limit": "Against measurements of liquid metals on crystals with a gap, this method's works of separation did worse than predicting no change. They are those of ideal, clean faces, and can be many times the measured ones, above all on diamond, SiC and nitrides. Where our DFT code holds a lanthanide's 4f shell in the core, it uses pslibrary's PAW files with an added f projector. That projector was set by agreement with VASP, so a repeat in VASP isn't wholly independent.", "warnings": ["The 4f electrons of Er are held in the core, as for a trivalent atom, by pslibrary's PAW files with an added f projector that was set by agreement with VASP.", "Nothing tests how far the two crystals would react in time, or whether this interface could be grown. Other faces, endings or oxygen contents can give very different values."], "substrate": {"formula": "KErS2", "space_group": "R-3m", "lattice_lengths_A": [3.98, 3.98, 21.797], "face": "(10-14)", "cells_in_the_ending": 1, "outer_planes_before_relaxing": "KErS, S at 0.4 Å, KErS at 3.0 Å", "on_the_relaxed_bare_face": "each element's outermost atom lies at a depth of 0.0 Å for K, 0.0 Å for S and 0.4 Å for Er", "hse06_gap_eV": 3.2, "r2scan_rvv10_gap_without_spin_orbit_coupling_eV": 2.67, "spin_orbit_coupling_included": true, "bare_ionisation_energy_eV": 5.35, "bare_electron_affinity_eV": 2.15}, "film": {"formula": "Pd4S", "space_group": "P-42_1c", "lattice_lengths_A": [5.136, 5.136, 5.599], "face": "(100)", "cells_in_the_ending": 1, "outer_planes_before_relaxing": "Pd, Pd₂ at 0.5 Å, Pd at 1.1 Å, S at 1.8 Å", "on_the_relaxed_bare_face": "each element's outermost atom lies at a depth of 0.0 Å for Pd and 1.6 Å for S", "note": "The lattice lengths are the unstrained crystal's, and the bare levels the strained film's.", "bare_work_function_eV": 4.8}, "fit": "5 cells of Pd₄S(100) on 4 of KErS₂(10-14), with [012] along [4-40-1], in 136.8 Å² and 237 atoms; the film is strained by +0.2% and −5.0% in the plane and +3.1% along its normal", "values": {"electron_barrier_eV": 1.42, "hole_barrier_eV": 1.78, "work_of_separation_J_per_m2": 1.36, "shortest_distance_across_A": 2.34, "interface_dipole_eV": 1.23}, "standard_errors": {}, "definitions": {"electron_barrier_eV": "The substrate's conduction edge less the Fermi level.", "hole_barrier_eV": "The Fermi level less the substrate's valence edge.", "work_of_separation_J_per_m2": "The energy to part the interface into two relaxed slabs, with the film still strained.", "shortest_distance_across_A": "The shortest distance between an atom of the substrate and one of the film.", "interface_dipole_eV": "How far joining raises the film's levels against the substrate's, from where a common vacuum level puts them."}, "search": ["the learned potential PET-MAD, with D3's dispersion, relaxed 32 placings of 2 pairs of endings, and has a work of separation of 1.34 J/m² for this one", "KErS₂ ends, before relaxing and in one cell of its face, in KErS, S at 0.4 Å, KErS at 3.0 Å", "Pd₄S ends, before relaxing and in one cell of its face, in Pd, Pd₂ at 0.5 Å, Pd at 1.1 Å, S at 1.8 Å", "the potential has no spin, and was given Y in place of Er"], "other_endings": ["in the same DFT with Pd₄S ending in S, Pd at 0.8 Å, Pd₂ at 1.3 Å, Pd at 1.8 Å, which ranks 0.74 J/m² behind: electron barrier 1.94 eV, hole barrier 1.26 eV, dipole +1.32 eV and work of separation 0.67 J/m², with a bare work function of 5.41 eV for Pd₄S and Pd–S nearest across (its joined cell's furthest atom, of Pd, moved 1.06 Å)"], "bonding": "shortest distance across 2.34 Å (Pd–S, the film's atom first); contacts within 1.17 times their covalent radii and 0.7 Å of both atoms' shortest: Pd–S 6.6 per nm² at 2.34–2.60 Å, Pd–Er 5.8 per nm² at 2.82–3.21 Å, Pd–K 5.8 per nm² at 2.85–3.79 Å", "structure": {"cell_A": [[7.959, 8.597, 0.0], [-7.959, 8.597, 0.0], [0.0, 0.0, 46.08]], "symbols": "S K Er S S K Er S S K Er S S K Er S S K Er S S K Er S S K Er S S K Er S S K Er S S K Er S S K Er S S K Er S S K Er S S K Er S S K Er S S K Er S S K Er S S K Er S S K Er S S K Er S S K Er S S K Er S S K Er S S K Er S S K Er S S K Er S S K Er S S K Er S S Pd Pd Pd Pd S Pd Pd Pd Pd S Pd Pd Pd Pd S Pd Pd Pd Pd S Pd Pd Pd Pd S Pd Pd Pd Pd S Pd Pd Pd Pd S Pd Pd Pd Pd S Pd Pd Pd Pd S Pd Pd Pd Pd S Pd Pd Pd Pd S Pd Pd Pd Pd S Pd Pd Pd Pd S Pd Pd Pd Pd S Pd Pd Pd Pd S Pd Pd Pd Pd S Pd Pd Pd Pd S Pd Pd Pd Pd S Pd Pd Pd Pd S Pd Pd Pd Pd S Pd Pd Pd Pd S Pd Pd Pd Pd S Pd Pd Pd Pd S Pd Pd Pd Pd S Pd Pd Pd Pd", "substrate_atoms": 112, "positions_from_the_learned_potential_A": [[5.97, 8.5, 6.91], [3.99, 6.03, 6.91], [-3.98, 10.24, 7.3], [-1.99, 12.16, 7.27], [-3.98, 10.36, 9.95], [5.97, 7.91, 10.02], [-1.99, 12.28, 10.02], [3.98, 5.53, 10.2], [-1.99, 12.27, 12.8], [-3.98, 9.83, 12.99], [3.98, 5.53, 12.99], [5.97, 7.38, 13.18], [3.98, 5.51, 15.72], [-1.99, 11.67, 15.9], [5.97, 7.37, 15.9], [-3.98, 9.22, 16.09], [5.97, 7.36, 18.63], [3.98, 4.91, 18.81], [-3.98, 9.21, 18.81], [-1.99, 11.07, 19.0], [-3.95, 9.17, 21.55], [5.95, 6.79, 21.68], [-2.0, 11.09, 21.72], [3.96, 4.35, 21.89], [-2.01, 11.09, 24.4], [-3.76, 8.51, 24.59], [3.97, 4.36, 24.67], [-2.04, 14.86, 24.63], [1.99, 8.5, 6.91], [0.01, 6.03, 6.91], [0.0, 1.64, 7.3], [1.99, 3.56, 7.27], [0.0, 1.76, 9.95], [1.99, 7.91, 10.02], [1.99, 3.68, 10.02], [-0.0, 5.53, 10.2], [1.99, 3.67, 12.8], [0.0, 1.23, 12.99], [0.0, 5.53, 12.99], [1.99, 7.38, 13.18], [0.0, 5.51, 15.72], [1.99, 3.07, 15.9], [1.99, 7.37, 15.9], [0.0, 0.63, 16.09], [1.99, 7.36, 18.63], [0.0, 4.91, 18.81], [0.0, 0.61, 18.81], [1.99, 2.47, 19.0], [-0.01, 0.59, 21.59], [2.0, 6.77, 21.78], [2.0, 2.44, 21.76], [0.03, 4.33, 21.98], [2.09, 2.38, 24.48], [-0.04, 0.08, 24.84], [0.1, 4.3, 24.77], [1.99, 6.21, 24.9], [-5.97, 8.5, 6.91], [0.01, 14.63, 6.91], [0.0, 10.24, 7.3], [1.99, 12.16, 7.27], [0.0, 10.36, 9.95], [-5.97, 7.91, 10.02], [1.99, 12.28, 10.02], [-0.0, 14.13, 10.2], [1.99, 12.27, 12.8], [0.0, 9.83, 12.99], [0.0, 14.12, 12.99], [-5.97, 7.38, 13.18], [0.0, 14.11, 15.72], [1.99, 11.67, 15.9], [-5.97, 7.37, 15.9], [0.0, 9.22, 16.09], [-5.97, 7.36, 18.63], [0.0, 13.51, 18.81], [0.0, 9.21, 18.81], [1.99, 11.07, 19.0], [0.0, 9.2, 21.56], [-5.97, 6.78, 21.79], [1.98, 11.1, 21.8], [0.0, 12.98, 21.92], [1.9, 11.09, 24.59], [0.01, 8.61, 24.53], [-0.08, 13.01, 24.69], [2.02, 14.88, 24.9], [-1.99, 8.5, 6.91], [-3.97, 6.03, 6.91], [3.98, 10.24, 7.3], [-1.99, 3.56, 7.27], [3.98, 10.36, 9.95], [-1.99, 7.91, 10.02], [-1.99, 3.68, 10.02], [-3.98, 5.53, 10.2], [-1.99, 3.67, 12.8], [3.98, 9.83, 12.99], [-3.98, 5.53, 12.99], [-1.99, 7.38, 13.18], [-3.98, 5.51, 15.72], [-1.99, 3.07, 15.9], [-1.99, 7.37, 15.9], [3.98, 9.22, 16.09], [-1.99, 7.36, 18.63], [-3.98, 4.91, 18.81], [3.98, 9.21, 18.81], [-1.99, 2.47, 19.0], [3.96, 9.21, 21.59], [-1.96, 6.73, 21.78], [-1.98, 2.48, 21.79], [-3.98, 4.35, 22.05], [-1.98, 2.44, 24.52], [3.86, 8.72, 24.71], [-3.98, 4.33, 24.87], [-1.9, 6.13, 24.95], [2.04, 2.67, 39.17], [0.32, 1.34, 38.4], [0.66, 4.11, 38.07], [3.35, 4.12, 37.9], [-4.98, 9.96, 37.51], [-2.71, 13.01, 36.59], [0.82, 2.3, 35.84], [1.97, 4.75, 35.44], [-3.96, 11.52, 35.25], [-5.08, 9.08, 34.73], [2.09, 2.64, 33.94], [0.26, 1.33, 33.22], [0.63, 4.07, 32.83], [3.35, 4.13, 32.59], [-5.03, 9.97, 32.07], [-2.68, 13.03, 31.37], [0.9, 2.46, 30.58], [2.1, 4.96, 30.12], [-3.93, 11.57, 30.02], [-5.06, 9.12, 29.33], [2.17, 2.65, 28.63], [0.36, 1.36, 27.9], [0.72, 4.16, 27.7], [3.63, 4.22, 27.51], [-5.03, 10.33, 26.67], [0.45, 14.71, 39.17], [-1.27, 13.38, 38.4], [-0.94, 16.14, 38.07], [-6.2, 7.55, 37.9], [1.39, 13.39, 37.51], [-4.3, 7.85, 36.59], [-0.78, 14.34, 35.84], [0.37, 16.79, 35.44], [-5.55, 6.36, 35.25], [1.29, 12.52, 34.73], [0.5, 14.68, 33.94], [-1.34, 13.36, 33.22], [-0.96, 16.1, 32.83], [-6.2, 7.57, 32.59], [1.39, 13.42, 32.04], [-4.23, 7.86, 31.29], [-0.74, 14.45, 30.69], [-7.49, 8.3, 30.27], [-5.51, 6.44, 29.9], [1.47, 12.39, 29.36], [0.49, 14.45, 28.83], [-1.12, 13.21, 27.76], [-0.66, 16.09, 27.86], [-5.75, 7.79, 27.09], [1.58, 13.77, 26.96], [-1.14, 9.55, 39.17], [-2.86, 8.22, 38.4], [-2.53, 10.99, 38.07], [0.17, 10.99, 37.9], [-0.2, 8.24, 37.51], [2.07, 11.29, 36.59], [-2.37, 9.18, 35.84], [-1.22, 11.63, 35.44], [0.82, 9.8, 35.25], [-0.3, 7.36, 34.73], [-1.09, 9.52, 33.94], [-2.93, 8.2, 33.22], [-2.56, 10.94, 32.83], [0.16, 11.01, 32.59], [-0.24, 8.26, 32.04], [2.07, 11.25, 31.35], [-2.38, 9.32, 30.64], [-1.13, 11.79, 30.17], [0.74, 9.79, 29.9], [0.15, 7.14, 29.45], [-1.42, 9.98, 28.68], [-2.93, 8.43, 27.86], [-2.08, 10.9, 26.74], [0.89, 11.18, 26.88], [-0.15, 8.64, 27.41], [-2.73, 4.39, 39.17], [3.51, 11.66, 38.4], [-4.12, 5.83, 38.07], [-1.43, 5.83, 37.9], [-1.79, 3.08, 37.51], [0.48, 6.13, 36.59], [4.0, 12.62, 35.84], [-2.81, 6.47, 35.44], [-0.78, 4.64, 35.25], [-1.89, 2.2, 34.73], [-2.68, 4.36, 33.94], [3.44, 11.64, 33.22], [-4.15, 5.79, 32.83], [-1.43, 5.85, 32.59], [-1.86, 3.12, 32.09], [0.54, 6.06, 31.39], [-3.85, 4.24, 30.52], [-2.61, 6.68, 30.12], [-0.77, 4.67, 29.99], [-1.74, 2.23, 29.45], [-2.59, 4.31, 28.57], [3.56, 11.73, 27.68], [-3.88, 5.93, 27.64], [-1.16, 6.09, 27.24], [-1.74, 3.1, 26.8], [3.63, 7.83, 39.17], [1.92, 6.5, 38.4], [2.25, 9.27, 38.07], [4.94, 9.27, 37.9], [4.57, 6.52, 37.51], [6.84, 9.57, 36.59], [2.41, 7.46, 35.84], [3.56, 9.91, 35.44], [5.59, 8.08, 35.25], [4.48, 5.64, 34.73], [3.68, 7.8, 33.94], [1.85, 6.48, 33.22], [2.22, 9.22, 32.83], [4.94, 9.29, 32.59], [4.51, 6.56, 32.1], [6.9, 9.62, 31.33], [2.67, 7.67, 30.41], [3.65, 10.17, 30.19], [5.58, 8.17, 30.04], [4.74, 5.65, 29.44], [3.85, 7.58, 28.4], [1.88, 6.56, 27.29], [2.47, 9.25, 27.78], [5.25, 9.25, 27.49], [5.0, 6.47, 26.77]], "relaxed_positions_A": [[5.97, 8.5, 6.91], [3.99, 6.03, 6.91], [-3.98, 10.24, 7.3], [-1.99, 12.16, 7.27], [-3.98, 10.36, 9.95], [5.97, 7.91, 10.02], [-1.99, 12.28, 10.02], [3.98, 5.53, 10.2], [-1.99, 12.27, 12.8], [-3.98, 9.83, 12.99], [3.98, 5.53, 12.99], [5.97, 7.38, 13.18], [3.98, 5.51, 15.72], [-1.99, 11.67, 15.9], [5.97, 7.37, 15.9], [-3.98, 9.22, 16.09], [5.97, 7.36, 18.63], [3.98, 4.91, 18.81], [-3.98, 9.21, 18.81], [-1.99, 11.07, 19.0], [-3.95, 9.2, 21.52], [5.95, 6.8, 21.69], [-2.0, 11.1, 21.69], [3.96, 4.34, 21.9], [-2.0, 11.11, 24.37], [-3.75, 8.56, 24.6], [3.97, 4.33, 24.65], [-2.04, 14.8, 24.66], [1.99, 8.5, 6.91], [0.01, 6.03, 6.91], [0.0, 1.64, 7.3], [1.99, 3.56, 7.27], [0.0, 1.76, 9.95], [1.99, 7.91, 10.02], [1.99, 3.68, 10.02], [-0.0, 5.53, 10.2], [1.99, 3.67, 12.8], [0.0, 1.23, 12.99], [0.0, 5.53, 12.99], [1.99, 7.38, 13.18], [0.0, 5.51, 15.72], [1.99, 3.07, 15.9], [1.99, 7.37, 15.9], [0.0, 0.63, 16.09], [1.99, 7.36, 18.63], [0.0, 4.91, 18.81], [0.0, 0.61, 18.81], [1.99, 2.47, 19.0], [-0.01, 0.62, 21.55], [2.0, 6.77, 21.77], [2.0, 2.45, 21.7], [0.02, 4.32, 21.96], [2.05, 2.38, 24.37], [-0.04, 0.08, 24.82], [0.07, 4.27, 24.7], [1.97, 6.15, 24.92], [-5.97, 8.5, 6.91], [0.01, 14.63, 6.91], [0.0, 10.24, 7.3], [1.99, 12.16, 7.27], [0.0, 10.36, 9.95], [-5.97, 7.91, 10.02], [1.99, 12.28, 10.02], [-0.0, 14.13, 10.2], [1.99, 12.27, 12.8], [0.0, 9.83, 12.99], [0.0, 14.12, 12.99], [-5.97, 7.38, 13.18], [0.0, 14.11, 15.72], [1.99, 11.67, 15.9], [-5.97, 7.37, 15.9], [0.0, 9.22, 16.09], [-5.97, 7.36, 18.63], [0.0, 13.51, 18.81], [0.0, 9.21, 18.81], [1.99, 11.07, 19.0], [-0.0, 9.23, 21.52], [-5.97, 6.8, 21.78], [1.98, 11.1, 21.76], [-0.0, 12.95, 21.93], [1.9, 11.1, 24.55], [0.0, 8.6, 24.46], [-0.07, 12.99, 24.66], [2.05, 14.89, 24.87], [-1.99, 8.5, 6.91], [-3.97, 6.03, 6.91], [3.98, 10.24, 7.3], [-1.99, 3.56, 7.27], [3.98, 10.36, 9.95], [-1.99, 7.91, 10.02], [-1.99, 3.68, 10.02], [-3.98, 5.53, 10.2], [-1.99, 3.67, 12.8], [3.98, 9.83, 12.99], [-3.98, 5.53, 12.99], [-1.99, 7.38, 13.18], [-3.98, 5.51, 15.72], [-1.99, 3.07, 15.9], [-1.99, 7.37, 15.9], [3.98, 9.22, 16.09], [-1.99, 7.36, 18.63], [-3.98, 4.91, 18.81], [3.98, 9.21, 18.81], [-1.99, 2.47, 19.0], [3.96, 9.24, 21.56], [-1.98, 6.74, 21.76], [-1.99, 2.48, 21.76], [-3.99, 4.32, 22.03], [-1.98, 2.44, 24.5], [3.86, 8.7, 24.66], [-3.99, 4.3, 24.81], [-1.92, 6.09, 24.89], [2.1, 2.7, 39.12], [0.38, 1.36, 38.35], [0.71, 4.13, 38.02], [3.41, 4.14, 37.85], [-4.92, 9.98, 37.46], [-2.65, 13.03, 36.55], [0.87, 2.33, 35.79], [2.02, 4.78, 35.39], [-3.91, 11.54, 35.21], [-5.02, 9.11, 34.69], [2.15, 2.67, 33.89], [0.31, 1.35, 33.18], [0.68, 4.09, 32.78], [3.4, 4.16, 32.55], [-4.97, 10.01, 32.04], [-2.64, 13.04, 31.34], [0.88, 2.4, 30.55], [2.09, 4.86, 30.06], [-3.88, 11.52, 29.97], [-5.05, 9.1, 29.28], [2.21, 2.62, 28.64], [0.22, 1.34, 27.93], [0.79, 4.06, 27.59], [3.72, 4.13, 27.45], [-5.32, 10.39, 26.58], [0.51, 14.73, 39.12], [-1.21, 13.4, 38.35], [-0.88, 16.17, 38.02], [-6.15, 7.58, 37.85], [1.44, 13.42, 37.46], [-4.24, 7.88, 36.55], [-0.72, 14.36, 35.79], [0.43, 16.81, 35.39], [-5.5, 6.38, 35.21], [1.35, 12.54, 34.69], [0.56, 14.7, 33.89], [-1.28, 13.38, 33.18], [-0.91, 16.13, 32.78], [-6.15, 7.6, 32.55], [1.45, 13.45, 31.99], [-4.22, 7.86, 31.24], [-0.72, 14.41, 30.64], [-7.48, 8.23, 30.21], [-5.46, 6.4, 29.75], [1.4, 12.39, 29.32], [0.51, 14.43, 28.78], [-1.13, 13.19, 27.69], [-0.67, 16.03, 27.79], [-5.69, 7.73, 27.02], [1.6, 13.75, 26.91], [-1.09, 9.57, 39.12], [-2.8, 8.24, 38.35], [-2.47, 11.01, 38.02], [0.22, 11.02, 37.85], [-0.15, 8.26, 37.46], [2.12, 11.31, 36.55], [-2.31, 9.21, 35.79], [-1.16, 11.65, 35.39], [0.87, 9.82, 35.21], [-0.24, 7.39, 34.69], [-1.04, 9.54, 33.89], [-2.87, 8.23, 33.18], [-2.5, 10.97, 32.78], [0.22, 11.04, 32.55], [-0.18, 8.3, 32.03], [2.12, 11.26, 31.29], [-2.37, 9.22, 30.58], [-1.15, 11.72, 30.1], [0.76, 9.77, 29.82], [-0.02, 7.16, 29.42], [-1.36, 9.94, 28.64], [-2.85, 8.33, 27.89], [-2.08, 10.84, 26.71], [0.87, 11.16, 26.82], [-0.1, 8.63, 27.31], [-2.68, 4.41, 39.12], [3.56, 11.68, 38.35], [-4.06, 5.85, 38.02], [-1.37, 5.86, 37.85], [-1.74, 3.1, 37.46], [0.53, 6.16, 36.55], [4.05, 12.64, 35.79], [-2.75, 6.5, 35.39], [-0.72, 4.66, 35.21], [-1.84, 2.23, 34.69], [-2.63, 4.39, 33.89], [3.49, 11.67, 33.18], [-4.09, 5.81, 32.78], [-1.37, 5.88, 32.55], [-1.8, 3.17, 32.05], [0.59, 6.1, 31.31], [-3.96, 4.13, 30.54], [-2.69, 6.52, 30.09], [-0.71, 4.63, 29.87], [-1.82, 2.22, 29.45], [-2.65, 4.28, 28.66], [3.51, 11.71, 27.65], [-3.76, 5.84, 27.45], [-1.03, 6.06, 27.09], [-1.79, 3.21, 26.78], [3.69, 7.85, 39.12], [1.97, 6.52, 38.35], [2.3, 9.29, 38.02], [5.0, 9.3, 37.85], [4.63, 6.54, 37.46], [6.9, 9.59, 36.55], [2.46, 7.49, 35.79], [3.61, 9.93, 35.39], [5.65, 8.1, 35.21], [4.53, 5.67, 34.69], [3.74, 7.82, 33.89], [1.9, 6.51, 33.18], [2.27, 9.25, 32.78], [5.0, 9.32, 32.55], [4.56, 6.6, 32.05], [6.94, 9.6, 31.3], [2.54, 7.55, 30.39], [3.61, 10.02, 30.13], [5.61, 8.12, 29.96], [4.72, 5.61, 29.42], [3.87, 7.59, 28.45], [1.91, 6.52, 27.31], [2.5, 9.21, 27.69], [5.27, 9.29, 27.45], [4.94, 6.48, 26.76]], "largest_force_eV_per_A": 0.046}, "run_times": ["structure search with the learned potential PET-MAD and D3 (237 atoms): 811 s on 16 vCPUs (AMD EPYC).", "r²SCAN+rVV10 potentials and edges of a bulk crystal in our DFT code (4 atoms): 4 s on 16 vCPUs (AMD EPYC).", "HSE06 band edges of a bulk crystal in our DFT code (4 atoms): 20 s on 16 vCPUs (AMD EPYC).", "r²SCAN+rVV10 relaxation of a slab in our DFT code, 5 runs (112 to 237 atoms): 288 to 2,936 s each on 16 vCPUs (Intel Xeon).", "r²SCAN+rVV10 single point of a slab in our DFT code, 2 runs (237 atoms): 631 to 955 s each on 60 vCPUs (AMD EPYC, Intel Xeon).", "r²SCAN+rVV10 single point of a slab in our DFT code, 3 runs (112 to 125 atoms): 331 to 446 s each on 16 vCPUs (AMD EPYC, Intel Xeon)."]}